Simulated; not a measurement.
{"material": "amorphous Al₇₀Ta₂₄Si₆ oxide", "family": "silicate, aluminate and oxynitride glasses", "design": {"Al": 70, "Mg": 0, "Sr": 0, "La": 0, "Y": 0, "Sc": 0, "Ta": 24, "Ti": 0, "nitrogen": 0}, "nominal_atomic_percent": {"Al": 25.27, "Ta": 8.66, "Si": 2.17, "O": 63.9}, "method": "One small cell of this glass, which a learned potential quenched from the melt. r²SCAN in the DFT code relaxed the atoms without spin, in a cell whose volume the potential had set, and HSE06 was run on the result. A gap lies between a cell's highest filled and lowest empty levels at Γ, so tail and defect states count. The formation energy is from the elements' crystals and O₂ and N₂ molecules, with no correction. The quench is many orders of magnitude faster than any real melt's, and the glass has no hydrogen or pores, so a deposited film may be denser or lighter. This composition may crystallise or unmix when it is really melted.", "check_against_measurements": "None of these values has been checked against measurements.", "atoms_in_the_cell": {"Al": 21, "O": 53, "Si": 2, "Ta": 7}, "shows_crystalline_order": false, "formation_energy_ev_per_atom": -3.066, "r2scan_gap_ev": 3.876, "hse06_gap_ev": 5.023, "relaxation": {"converged": true, "steps": 7, "energy_change_ev": -0.171, "largest_force_left_ev_per_angstrom": 0.057}, "structure_from_the_learned_potential": {"cubic_cell_side_angstrom": 10.161, "positions_angstrom": {"Al": [[4.765, 10.09, 4.346], [4.711, 2.001, 6.792], [7.562, 10.002, 6.699], [1.935, 6.697, 1.987], [4.286, 7.327, 0.868], [9.332, 8.349, 2.567], [0.076, 9.886, 9.683], [0.334, 3.035, 5.676], [4.563, 8.923, 6.748], [7.764, 7.479, 0.091], [2.438, 5.435, 9.371], [7.33, 1.176, 9.744], [9.866, 10.046, 5.195], [1.816, 0.276, 6.826], [1.905, 3.602, 2.929], [2.318, 8.069, 4.673], [9.108, 7.801, 7.82], [7.002, 3.793, 8.061], [6.138, 9.249, 1.51], [7.495, 4.142, 0.827], [9.945, 5.271, 1.078]], "O": [[2.829, 5.641, 7.701], [7.947, 8.668, 1.494], [0.947, 9.989, 1.06], [6.231, 6.39, 3.278], [3.457, 3.138, 6.394], [8.85, 3.357, 5.215], [3.847, 6.31, 2.274], [6.365, 3.78, 3.876], [7.446, 7.337, 8.403], [1.093, 0.053, 8.364], [4.126, 9.056, 1.288], [4.283, 5.183, 4.913], [7.244, 0.449, 8.224], [4.792, 2.185, 8.623], [6.453, 2.868, 6.688], [6.179, 0.691, 0.785], [8.209, 0.765, 5.372], [5.972, 7.655, 0.507], [5.973, 5.182, 8.292], [1.322, 9.206, 5.566], [5.786, 4.087, 1.327], [9.766, 9.993, 3.312], [8.676, 4.18, 8.123], [3.336, 0.519, 3.517], [9.009, 8.991, 6.56], [4.863, 7.633, 7.84], [6.594, 6.574, 6.065], [6.199, 9.138, 5.981], [9.092, 3.598, 1.453], [3.377, 4.102, 10.006], [9.338, 8.386, 9.466], [3.631, 3.521, 2.725], [3.382, 1.461, 0.868], [5.45, 1.339, 5.151], [0.637, 5.082, 9.528], [7.044, 2.96, 9.684], [1.992, 6.422, 5.064], [5.942, 9.184, 3.329], [0.083, 7.005, 1.807], [9.969, 6.405, 7.403], [0.651, 1.333, 5.896], [0.851, 4.033, 7.038], [8.216, 5.77, 0.542], [7.96, 1.798, 3.039], [9.024, 0.977, 0.222], [2.676, 6.872, 0.226], [1.518, 3.793, 4.62], [8.522, 7.795, 4.07], [2.107, 8.272, 2.905], [3.659, 0.313, 6.926], [1.042, 2.126, 2.496], [1.349, 4.963, 1.971], [3.977, 8.581, 5.099]], "Si": [[10.061, 4.939, 8.012], [6.135, 6.64, 7.657]], "Ta": [[4.916, 4.842, 3.171], [6.752, 7.664, 4.486], [7.254, 2.454, 4.858], [9.495, 1.503, 2.069], [4.585, 2.768, 0.193], [2.719, 4.86, 6.004], [2.681, 10.141, 1.885]]}}, "structure_relaxed_by_dft": {"cubic_cell_side_angstrom": 10.161, "positions_angstrom": {"Al": [[4.788, 10.086, 4.352], [4.712, 2.021, 6.761], [7.555, 10.003, 6.684], [1.932, 6.688, 1.997], [4.295, 7.304, 0.886], [9.321, 8.33, 2.576], [0.101, 9.894, 9.686], [0.315, 3.028, 5.702], [4.569, 8.924, 6.742], [7.784, 7.473, 0.093], [2.435, 5.425, 9.383], [7.31, 1.174, 9.725], [9.857, 10.036, 5.217], [1.825, 0.276, 6.823], [1.886, 3.604, 2.951], [2.326, 8.07, 4.65], [9.128, 7.807, 7.824], [6.998, 3.812, 8.039], [6.164, 9.246, 1.506], [7.484, 4.13, 0.816], [9.931, 5.239, 1.079]], "O": [[2.802, 5.658, 7.705], [7.961, 8.674, 1.484], [0.918, 10.074, 1.094], [6.225, 6.402, 3.278], [3.458, 3.169, 6.414], [8.829, 3.367, 5.264], [3.84, 6.289, 2.286], [6.394, 3.79, 3.861], [7.462, 7.343, 8.411], [1.124, 0.037, 8.368], [4.131, 9.049, 1.28], [4.262, 5.157, 4.914], [7.218, 0.424, 8.219], [4.758, 2.165, 8.617], [6.466, 2.86, 6.676], [6.178, 0.694, 0.783], [8.211, 0.774, 5.363], [5.979, 7.643, 0.526], [5.967, 5.196, 8.259], [1.33, 9.199, 5.566], [5.777, 4.071, 1.331], [9.774, 9.962, 3.327], [8.665, 4.205, 8.151], [3.332, 0.502, 3.514], [9.01, 9.006, 6.577], [4.879, 7.644, 7.844], [6.627, 6.598, 6.07], [6.182, 9.164, 5.96], [9.088, 3.572, 1.4], [3.404, 4.094, 10.009], [9.367, 8.387, 9.472], [3.612, 3.527, 2.753], [3.408, 1.451, 0.881], [5.438, 1.372, 5.118], [0.635, 5.082, 9.533], [6.977, 2.955, 9.658], [2.03, 6.419, 5.041], [5.966, 9.2, 3.322], [0.085, 7.0, 1.811], [9.986, 6.414, 7.401], [0.639, 1.33, 5.921], [0.848, 4.045, 7.049], [8.211, 5.762, 0.548], [8.008, 1.798, 3.023], [9.011, 0.979, 0.184], [2.675, 6.869, 0.231], [1.487, 3.802, 4.643], [8.509, 7.787, 4.079], [2.118, 8.288, 2.876], [3.666, 0.311, 6.905], [0.991, 2.153, 2.537], [1.346, 4.957, 1.974], [3.99, 8.563, 5.087]], "Si": [[10.052, 4.953, 8.022], [6.156, 6.663, 7.649]], "Ta": [[4.899, 4.826, 3.204], [6.734, 7.661, 4.48], [7.264, 2.465, 4.842], [9.517, 1.444, 2.042], [4.607, 2.759, 0.179], [2.657, 4.857, 6.023], [2.712, 10.133, 1.876]]}}, "run_times": ["a learned potential's quench at 7 K/ps in LAMMPS, 4 melts to a run, 4 runs (399 to 402 atoms): 3,178 to 3,744 s each on 4 vCPUs (AMD EPYC).", "a learned potential's quench of 6 small cells in LAMMPS (83 atoms): 284 s on 4 vCPUs (AMD EPYC).", "r²SCAN relaxation, 6 runs (78 to 83 atoms): 42 to 73 s each on 16 vCPUs (Intel Xeon).", "r²SCAN single point, 6 runs (78 to 83 atoms): 8 to 18 s each on 16 vCPUs (Intel Xeon).", "HSE06 single point, 6 runs (78 to 83 atoms): 12 to 40 s each on 16 vCPUs (AMD EPYC, Intel Xeon)."]}